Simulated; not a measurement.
{"material": "R-3m Th₃N₄(0001) on P4/nmm ThOS(001)", "family": "junctions of semiconductors and insulators", "design": {"substrate": "ThOS", "film": "Th3N4", "fit": 1}, "method": "One abrupt interface between two stoichiometric slabs in vacuum, at 0 K, with the film strained to the substrate. Indices are on the axes of each space group's standard setting. Each crystal was relaxed beforehand in r²SCAN+rVV10 in VASP. The learned potential PET-MAD ranked its faces and endings, and with D3 chose the arrangement, and but for magnetic metals and some other magnets set the film's thinning and inner displacements and each slab's far face, which DFT holds as they are. r²SCAN+rVV10 in our DFT code (PAW, 480 eV, dipole correction) relaxed up to 6 Å on each side of the interface, and the same atoms of each slab alone, for up to three pairs of endings. The values are those of the pair with the highest work of separation less the cost of its two cuts, which is the potential's less what the bare slabs gain in DFT. Band edges are those of the unstrained bulk crystals in HSE06, plus any spin–orbit shift from r²SCAN in VASP, lined up by the atoms' potentials in each slab's middle, and followed to the interface along any field there.", "check_against_measurements": {"summary": "The valence offsets were compared with published measurements on 103 pairs, whatever face was measured, and the conduction offsets on 40, many of them derived from measured gaps. They were 0.91 and 0.93 eV off (root mean square). Half of the valence offsets were within 0.38 eV, but 19 missed by over 1 eV, and the worst by 3.9 eV. Sorted afterwards, those with a face that is said to be made neutral by a partly filled plane, or with a warning of a field, did no better than predicting no change, and those with a gap of over 6 eV were about 1.2 eV off. The work and the dipole are unchecked. About a fifth of the library was added after this comparison: most of its magnets, ordered alloys and semimetals, every crystal of over 24 atoms, and those with Pr, Nd or a noble gas.", "properties": {"valence offset": {"bar": "missed, with a mean error in a change of 0.92 eV, against a bar of 0.35 and 1.76 for predicting no change", "least_change_taken_as_resolved": "0.95 eV"}, "conduction offset": {"bar": "missed, with a mean error in a change of 0.70 eV, against a bar of 0.35 and 1.42 for predicting no change", "least_change_taken_as_resolved": "0.95 eV"}}}, "known_limit": "Our DFT code often warns that a k-mesh, which is shifted off Γ, lacks the crystal's symmetry. For 107 bulk crystals with that warning, the HSE06 gaps were within 0.1 eV of VASP's. Its effect on the slabs is untested.", "warnings": ["Nothing tests how far the two crystals would react in time, or whether this interface could be grown. Other faces, endings or oxygen contents can give very different values."], "caution": "Some of these results are doubtful; see the notes after them.", "substrate": {"formula": "ThOS", "space_group": "P4/nmm", "lattice_lengths_A": [3.967, 3.967, 6.753], "face": "(001)", "cells_in_the_ending": 1, "outer_planes_before_relaxing": "S, Th at 1.1 Å, O₂ at 2.4 Å", "on_the_relaxed_bare_face": "each element's outermost atom lies at a depth of 0.0 Å for S, 1.2 Å for Th and 2.5 Å for O", "hse06_gap_eV": 1.85, "r2scan_rvv10_gap_without_spin_orbit_coupling_eV": 1.46, "spin_orbit_coupling_included": true, "bare_ionisation_energy_eV": 6.82, "bare_electron_affinity_eV": 4.98}, "film": {"formula": "Th3N4", "space_group": "R-3m", "lattice_lengths_A": [3.872, 3.872, 27.299], "face": "(0001)", "cells_in_the_ending": 1, "outer_planes_before_relaxing": "N, Th at 0.6 Å, N at 2.4 Å", "on_the_relaxed_bare_face": "each element's outermost atom lies at a depth of 0.0 Å for N and 0.5 Å for Th", "note": "The lattice lengths are the unstrained crystal's, and the bare levels the strained film's.", "hse06_gap_eV": 2.23, "r2scan_rvv10_gap_without_spin_orbit_coupling_eV": 1.74, "spin_orbit_coupling_included": true, "bare_ionisation_energy_eV": 4.79, "bare_electron_affinity_eV": 2.55}, "fit": "6 cells of Th₃N₄(0001) on 5 of ThOS(001), with [1-210] along [100], in 78.7 Å² and 204 atoms; the film is strained by +2.5% and −1.4% in the plane and −0.4% along its normal", "values": {"valence_offset_eV": 1.39, "conduction_offset_eV": 1.78, "work_of_separation_J_per_m2": 0.59, "shortest_distance_across_A": 2.41, "interface_dipole_eV": -0.65, "alignment": "staggered (type II), with the lower conduction edge in ThOS and the higher valence edge in Th₃N₄"}, "standard_errors": {"valence_offset_eV": 0.2, "conduction_offset_eV": 0.2, "interface_dipole_eV": 0.2}, "definitions": {"valence_offset_eV": "The film's valence edge less the substrate's.", "conduction_offset_eV": "The film's conduction edge less the substrate's.", "work_of_separation_J_per_m2": "The energy to part the interface into two relaxed slabs, with the film still strained.", "shortest_distance_across_A": "The shortest distance between an atom of the substrate and one of the film.", "interface_dipole_eV": "How far joining raises the film's levels against the substrate's, from where a common vacuum level puts them.", "standard_errors": "Rough allowances for tied endings, a field in a slab, charge in r²SCAN's bands or a semimetal's gap on the k-mesh. They aren't statistical, and leave out the method's own error."}, "search": ["the learned potential PET-MAD, with D3's dispersion, relaxed 32 placings, and has a work of separation of 0.76 J/m² for this one", "ThOS ends, before relaxing and in one cell of its face, in S, Th at 1.1 Å, O₂ at 2.4 Å", "Th₃N₄ ends, before relaxing and in one cell of its face, in N, Th at 0.6 Å, N at 2.4 Å"], "other_endings": [], "bonding": "shortest distance across 2.41 Å (N–Th, the film's atom first); contacts within 1.17 times their covalent radii and 0.7 Å of both atoms' shortest: N–Th 1.3 per nm² at 2.41 Å, Th–S 7.6 per nm² at 2.95–3.55 Å", "structure": {"cell_A": [[3.967, 0.0, 0.0], [0.0, 19.834, 0.0], [0.0, 0.0, 57.6]], "symbols": "S Th O O Th S S Th O O Th S S Th O O Th S S Th O O Th S S Th O O Th S S Th O O Th S S Th O O Th S S Th O O Th S S Th O O Th S S Th O O Th S S Th O O Th S S Th O O Th S S Th O O Th S S Th O O Th S S Th O O Th S S Th O O Th S S Th O O Th S S Th O O Th S S Th O O Th S S Th O O Th S N Th N Th N Th N N Th N Th N Th N N Th N Th N Th N N Th N Th N Th N N Th N Th N Th N N Th N Th N Th N N Th N Th N Th N N Th N Th N Th N N Th N Th N Th N N Th N Th N Th N N Th N Th N Th N N Th N Th N Th N", "substrate_atoms": 120, "positions_from_the_learned_potential_A": [[1.98, 0.0, 6.82], [3.97, 1.98, 7.95], [0.0, 0.0, 9.28], [1.99, 1.98, 9.28], [1.98, 0.0, 10.62], [0.0, 1.98, 11.7], [1.98, 0.0, 13.58], [0.0, 1.98, 14.67], [0.0, 0.0, 16.02], [1.98, 1.98, 16.02], [1.98, 0.0, 17.37], [0.0, 1.98, 18.46], [1.98, 0.0, 20.33], [0.0, 1.98, 21.42], [0.0, 0.0, 22.77], [1.98, 1.98, 22.77], [1.98, 0.0, 24.12], [0.0, 1.98, 25.21], [1.98, 0.0, 27.09], [0.01, 1.99, 28.12], [0.01, 0.01, 29.48], [2.01, 1.99, 29.5], [1.99, 0.01, 30.77], [0.09, 1.99, 31.98], [1.98, 3.97, 6.82], [3.97, 5.95, 7.95], [0.0, 3.97, 9.28], [1.99, 5.95, 9.28], [1.98, 3.97, 10.62], [0.0, 5.95, 11.7], [1.98, 3.97, 13.58], [0.0, 5.95, 14.67], [0.0, 3.97, 16.02], [1.98, 5.95, 16.02], [1.98, 3.97, 17.37], [0.0, 5.95, 18.46], [1.98, 3.97, 20.33], [0.0, 5.95, 21.42], [0.0, 3.97, 22.77], [1.98, 5.95, 22.77], [1.98, 3.97, 24.12], [0.0, 5.95, 25.21], [1.98, 3.97, 27.09], [0.0, 5.94, 28.12], [0.0, 3.96, 29.49], [1.98, 5.94, 29.5], [1.97, 3.96, 30.78], [3.94, 5.9, 31.98], [1.98, 7.94, 6.82], [3.97, 9.92, 7.95], [0.0, 7.93, 9.28], [1.99, 9.92, 9.28], [1.98, 7.94, 10.62], [0.0, 9.92, 11.7], [1.98, 7.93, 13.58], [0.0, 9.92, 14.67], [0.0, 7.93, 16.02], [1.98, 9.92, 16.02], [1.98, 7.93, 17.37], [0.0, 9.92, 18.46], [1.98, 7.93, 20.33], [0.0, 9.92, 21.42], [0.0, 7.93, 22.77], [1.98, 9.92, 22.77], [1.98, 7.93, 24.12], [0.0, 9.92, 25.21], [1.98, 7.93, 27.09], [3.96, 9.91, 28.13], [0.01, 7.92, 29.5], [1.97, 9.92, 29.5], [2.0, 7.92, 30.76], [3.92, 9.87, 31.98], [1.98, 11.9, 6.82], [3.97, 13.88, 7.95], [0.0, 11.9, 9.28], [1.99, 13.88, 9.28], [1.98, 11.9, 10.62], [0.0, 13.88, 11.7], [1.98, 11.9, 13.58], [0.0, 13.88, 14.67], [0.0, 11.9, 16.02], [1.98, 13.88, 16.02], [1.98, 11.9, 17.37], [0.0, 13.88, 18.46], [1.98, 11.9, 20.33], [0.0, 13.88, 21.42], [0.0, 11.9, 22.77], [1.98, 13.88, 22.77], [1.98, 11.9, 24.12], [0.0, 13.88, 25.21], [1.98, 11.9, 27.09], [0.01, 13.88, 28.14], [0.0, 11.92, 29.55], [2.01, 13.88, 29.55], [1.97, 11.87, 30.81], [0.16, 13.92, 32.16], [1.98, 15.87, 6.82], [3.97, 17.85, 7.95], [0.0, 15.87, 9.28], [1.99, 17.85, 9.28], [1.98, 15.87, 10.62], [0.0, 17.85, 11.7], [1.98, 15.87, 13.58], [0.0, 17.85, 14.67], [0.0, 15.87, 16.02], [1.98, 17.85, 16.02], [1.98, 15.87, 17.37], [0.0, 17.85, 18.46], [1.98, 15.87, 20.33], [0.0, 17.85, 21.42], [0.0, 15.87, 22.77], [1.98, 17.85, 22.77], [1.98, 15.87, 24.12], [0.0, 17.85, 25.21], [1.98, 15.87, 27.09], [3.96, 17.86, 28.12], [0.0, 15.86, 29.53], [1.96, 17.85, 29.49], [1.99, 15.9, 30.78], [3.86, 17.92, 31.95], [1.2, 0.05, 50.78], [3.19, 18.86, 50.23], [1.2, 17.41, 48.37], [1.2, 19.68, 47.19], [3.18, 18.51, 46.01], [1.2, 17.35, 44.16], [1.2, 19.61, 43.6], [1.2, 17.39, 41.72], [1.2, 19.64, 41.15], [3.18, 18.48, 39.31], [3.15, 0.77, 38.03], [1.09, 19.55, 36.98], [3.25, 18.21, 35.04], [2.99, 0.65, 34.68], [3.18, 16.58, 50.78], [1.21, 15.55, 50.23], [3.18, 14.1, 48.37], [3.18, 16.37, 47.19], [1.2, 15.2, 46.01], [3.18, 14.05, 44.16], [3.18, 16.3, 43.6], [3.18, 14.08, 41.72], [3.18, 16.33, 41.15], [1.19, 15.18, 39.31], [1.17, 17.34, 38.12], [3.32, 16.35, 36.94], [1.04, 14.96, 35.15], [1.31, 17.12, 34.59], [1.2, 13.28, 50.78], [3.19, 12.25, 50.23], [1.2, 10.8, 48.37], [1.2, 13.07, 47.19], [3.18, 11.9, 46.01], [1.2, 10.74, 44.16], [1.2, 12.99, 43.6], [1.2, 10.78, 41.72], [1.2, 13.03, 41.15], [3.18, 11.87, 39.31], [3.12, 14.0, 38.03], [1.09, 12.84, 37.13], [3.26, 11.6, 35.24], [3.02, 13.88, 35.28], [3.18, 9.97, 50.78], [1.21, 8.94, 50.23], [3.18, 7.49, 48.37], [3.18, 9.76, 47.19], [1.2, 8.59, 46.01], [3.18, 7.44, 44.16], [3.18, 9.69, 43.6], [3.18, 7.47, 41.72], [3.18, 9.72, 41.15], [1.19, 8.57, 39.31], [1.17, 10.75, 38.21], [3.3, 9.66, 36.94], [1.08, 8.43, 35.2], [1.3, 10.67, 34.7], [1.2, 6.66, 50.78], [3.19, 5.64, 50.23], [1.2, 4.19, 48.37], [1.2, 6.45, 47.19], [3.18, 5.28, 46.01], [1.2, 4.13, 44.16], [1.2, 6.38, 43.6], [1.2, 4.16, 41.72], [1.2, 6.42, 41.15], [3.18, 5.26, 39.31], [3.16, 7.4, 38.13], [1.08, 6.37, 36.95], [3.31, 5.14, 35.0], [3.05, 7.41, 34.68], [3.18, 3.36, 50.78], [1.21, 2.33, 50.23], [3.18, 0.88, 48.37], [3.18, 3.15, 47.19], [1.2, 1.98, 46.01], [3.18, 0.83, 44.16], [3.18, 3.08, 43.6], [3.18, 0.86, 41.72], [3.18, 3.11, 41.15], [1.19, 1.96, 39.31], [1.17, 4.08, 38.08], [3.34, 3.05, 36.9], [1.03, 1.79, 34.98], [1.35, 4.05, 34.55]], "relaxed_positions_A": [[1.98, 0.0, 6.82], [3.97, 1.98, 7.95], [0.0, 0.0, 9.28], [1.99, 1.98, 9.28], [1.98, 0.0, 10.62], [0.0, 1.98, 11.7], [1.98, 0.0, 13.58], [0.0, 1.98, 14.67], [0.0, 0.0, 16.02], [1.98, 1.98, 16.02], [1.98, 0.0, 17.37], [0.0, 1.98, 18.46], [1.98, 0.0, 20.33], [0.0, 1.98, 21.42], [0.0, 0.0, 22.77], [1.98, 1.98, 22.77], [1.98, 0.0, 24.12], [0.0, 1.98, 25.21], [1.98, 0.0, 27.09], [-0.0, 2.05, 28.25], [-0.01, -0.02, 29.46], [1.99, 1.97, 29.56], [1.97, -0.01, 30.76], [0.06, 1.82, 31.99], [1.98, 3.97, 6.82], [3.97, 5.95, 7.95], [0.0, 3.97, 9.28], [1.99, 5.95, 9.28], [1.98, 3.97, 10.62], [0.0, 5.95, 11.7], [1.98, 3.97, 13.58], [0.0, 5.95, 14.67], [0.0, 3.97, 16.02], [1.98, 5.95, 16.02], [1.98, 3.97, 17.37], [0.0, 5.95, 18.46], [1.98, 3.97, 20.33], [0.0, 5.95, 21.42], [0.0, 3.97, 22.77], [1.98, 5.95, 22.77], [1.98, 3.97, 24.12], [0.0, 5.95, 25.21], [1.98, 3.97, 27.09], [-0.01, 5.88, 28.25], [-0.0, 3.96, 29.64], [1.97, 5.98, 29.55], [1.88, 3.97, 31.21], [3.96, 6.08, 31.94], [1.98, 7.94, 6.82], [3.97, 9.92, 7.95], [0.0, 7.93, 9.28], [1.99, 9.92, 9.28], [1.98, 7.94, 10.62], [0.0, 9.92, 11.7], [1.98, 7.93, 13.58], [0.0, 9.92, 14.67], [0.0, 7.93, 16.02], [1.98, 9.92, 16.02], [1.98, 7.93, 17.37], [0.0, 9.92, 18.46], [1.98, 7.93, 20.33], [0.0, 9.92, 21.42], [0.0, 7.93, 22.77], [1.98, 9.92, 22.77], [1.98, 7.93, 24.12], [0.0, 9.92, 25.21], [1.98, 7.93, 27.09], [3.96, 9.9, 28.12], [-0.01, 7.96, 29.48], [1.97, 9.95, 29.49], [1.98, 7.95, 30.77], [3.89, 9.88, 32.0], [1.98, 11.9, 6.82], [3.97, 13.88, 7.95], [0.0, 11.9, 9.28], [1.99, 13.88, 9.28], [1.98, 11.9, 10.62], [0.0, 13.88, 11.7], [1.98, 11.9, 13.58], [0.0, 13.88, 14.67], [0.0, 11.9, 16.02], [1.98, 13.88, 16.02], [1.98, 11.9, 17.37], [0.0, 13.88, 18.46], [1.98, 11.9, 20.33], [0.0, 13.88, 21.42], [0.0, 11.9, 22.77], [1.98, 13.88, 22.77], [1.98, 11.9, 24.12], [0.0, 13.88, 25.21], [1.98, 11.9, 27.09], [0.02, 13.89, 28.16], [0.01, 11.91, 29.54], [2.03, 13.88, 29.51], [1.98, 11.88, 30.83], [0.21, 13.9, 32.03], [1.98, 15.87, 6.82], [3.97, 17.85, 7.95], [0.0, 15.87, 9.28], [1.99, 17.85, 9.28], [1.98, 15.87, 10.62], [0.0, 17.85, 11.7], [1.98, 15.87, 13.58], [0.0, 17.85, 14.67], [0.0, 15.87, 16.02], [1.98, 17.85, 16.02], [1.98, 15.87, 17.37], [0.0, 17.85, 18.46], [1.98, 15.87, 20.33], [0.0, 17.85, 21.42], [0.0, 15.87, 22.77], [1.98, 17.85, 22.77], [1.98, 15.87, 24.12], [0.0, 17.85, 25.21], [1.98, 15.87, 27.09], [3.95, 17.87, 28.11], [0.0, 15.86, 29.52], [1.95, 17.82, 29.47], [1.98, 15.89, 30.82], [3.84, 17.9, 31.91], [1.31, -0.03, 50.53], [3.3, 18.78, 49.98], [1.31, 17.33, 48.12], [1.31, 19.6, 46.94], [3.29, 18.43, 45.76], [1.31, 17.28, 43.91], [1.31, 19.53, 43.35], [1.31, 17.31, 41.46], [1.31, 19.56, 40.9], [3.29, 18.4, 39.06], [3.3, 0.67, 37.8], [1.26, 19.46, 36.8], [3.37, 18.16, 34.9], [3.16, 0.64, 34.68], [3.3, 16.5, 50.53], [1.32, 15.47, 49.98], [3.29, 14.02, 48.12], [3.29, 16.29, 46.94], [1.31, 15.12, 45.76], [3.3, 13.97, 43.91], [3.3, 16.22, 43.35], [3.29, 14.0, 41.46], [3.3, 16.25, 40.9], [1.3, 15.1, 39.06], [1.32, 17.28, 37.92], [3.35, 16.26, 36.74], [1.2, 14.93, 35.05], [1.42, 17.12, 34.39], [1.31, 13.2, 50.53], [3.3, 12.17, 49.98], [1.31, 10.72, 48.12], [1.31, 12.99, 46.94], [3.29, 11.82, 45.76], [1.31, 10.66, 43.91], [1.31, 12.91, 43.35], [1.31, 10.7, 41.46], [1.31, 12.95, 40.9], [3.29, 11.79, 39.06], [3.27, 13.97, 37.89], [1.25, 12.84, 36.86], [3.37, 11.65, 35.04], [3.17, 13.89, 34.84], [3.3, 9.89, 50.53], [1.32, 8.86, 49.98], [3.29, 7.41, 48.12], [3.29, 9.68, 46.94], [1.31, 8.51, 45.76], [3.3, 7.36, 43.91], [3.3, 9.61, 43.35], [3.29, 7.39, 41.46], [3.3, 9.64, 40.9], [1.3, 8.49, 39.06], [1.31, 10.69, 37.94], [3.36, 9.58, 36.72], [1.17, 8.46, 34.94], [1.42, 10.68, 34.51], [1.31, 6.58, 50.53], [3.3, 5.56, 49.98], [1.31, 4.11, 48.12], [1.31, 6.38, 46.94], [3.29, 5.21, 45.76], [1.31, 4.05, 43.91], [1.31, 6.3, 43.35], [1.31, 4.08, 41.46], [1.31, 6.34, 40.9], [3.29, 5.18, 39.06], [3.26, 7.36, 37.81], [1.19, 6.19, 36.68], [3.52, 5.1, 34.69], [3.12, 7.35, 34.61], [3.3, 3.28, 50.53], [1.32, 2.25, 49.98], [3.29, 0.8, 48.12], [3.29, 3.07, 46.94], [1.31, 1.9, 45.76], [3.3, 0.75, 43.91], [3.3, 3.0, 43.35], [3.29, 0.78, 41.46], [3.3, 3.03, 40.9], [1.3, 1.88, 39.06], [1.27, 4.12, 37.89], [3.59, 3.2, 36.35], [1.21, 1.81, 34.76], [1.69, 4.01, 33.62]], "largest_force_eV_per_A": 0.079}, "notes_on_the_results": {"warnings": ["In r²SCAN's narrower gaps the two crystals' bands overlap, so charge that passes between them may make the offsets too small."]}, "run_times": ["structure search with the learned potential PET-MAD and D3 (204 atoms): 322 s on 16 vCPUs (AMD EPYC).", "r²SCAN+rVV10 potentials and edges of a bulk crystal in our DFT code, 2 runs (6 to 7 atoms): 6 to 9 s each on 16 vCPUs (AMD EPYC, Intel Xeon).", "HSE06 band edges of a bulk crystal in our DFT code, 2 runs (6 to 7 atoms): 6 to 7 s each on 16 vCPUs (AMD EPYC).", "r²SCAN+rVV10 relaxation of a slab in our DFT code, 4 runs (84 to 204 atoms): 196 to 3,625 s each on 16 vCPUs (AMD EPYC).", "r²SCAN+rVV10 single point of a slab in our DFT code (204 atoms): 308 s on 60 vCPUs (AMD EPYC).", "r²SCAN+rVV10 single point of a slab in our DFT code, 2 runs (84 to 120 atoms): 90 to 405 s each on 16 vCPUs (AMD EPYC)."]}